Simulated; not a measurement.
{"material": "C2/c PrNbO₄(110) on P6₃mc CdS(11-20)", "family": "junctions of semiconductors and insulators", "design": {"substrate": "CdS", "film": "PrNbO4", "fit": 1}, "method": "One abrupt interface between two stoichiometric slabs in vacuum, at 0 K, with the film strained to the substrate. Indices are on the axes of each space group's standard setting. Each crystal was relaxed beforehand in r²SCAN+rVV10 in VASP. The learned potential PET-MAD ranked its faces and endings, and with D3 chose the arrangement, and but for magnetic metals and some other magnets set the film's thinning and inner displacements and each slab's far face, which DFT holds as they are. r²SCAN+rVV10 in our DFT code (PAW, 480 eV, dipole correction) relaxed up to 6 Å on each side of the interface, and the same atoms of each slab alone, for up to three pairs of endings. The values are those of the pair with the highest work of separation less the cost of its two cuts, which is the potential's less what the bare slabs gain in DFT. Band edges are those of the unstrained bulk crystals in HSE06, plus any spin–orbit shift from r²SCAN in VASP, lined up by the atoms' potentials in each slab's middle, and followed to the interface along any field there.", "check_against_measurements": {"summary": "The valence offsets were compared with published measurements on 103 pairs, whatever face was measured, and the conduction offsets on 40, many of them derived from measured gaps. They were 0.91 and 0.93 eV off (root mean square). Half of the valence offsets were within 0.38 eV, but 19 missed by over 1 eV, and the worst by 3.9 eV. Sorted afterwards, those with a face that is said to be made neutral by a partly filled plane, or with a warning of a field, did no better than predicting no change, and those with a gap of over 6 eV were about 1.2 eV off. The work and the dipole are unchecked. About a fifth of the library was added after this comparison: most of its magnets, ordered alloys and semimetals, every crystal of over 24 atoms, and those with Pr, Nd or a noble gas.", "properties": {"valence offset": {"bar": "missed, with a mean error in a change of 0.92 eV, against a bar of 0.35 and 1.76 for predicting no change", "least_change_taken_as_resolved": "0.95 eV"}, "conduction offset": {"bar": "missed, with a mean error in a change of 0.70 eV, against a bar of 0.35 and 1.42 for predicting no change", "least_change_taken_as_resolved": "0.95 eV"}}}, "warnings": ["The 4f electrons of Pr are held in the core, as for a trivalent atom, by pslibrary's PAW files with an added f projector that was set by agreement with VASP.", "In real PrNbO₄, 4f levels can lie inside this gap, which may then be narrower by over 1 eV, with a higher valence edge, and neither code has them.", "Nothing tests how far the two crystals would react in time, or whether this interface could be grown. Other faces, endings or oxygen contents can give very different values."], "substrate": {"formula": "CdS", "space_group": "P6_3mc", "lattice_lengths_A": [4.149, 4.149, 6.761], "face": "(11-20)", "cells_in_the_ending": 1, "outer_planes_before_relaxing": "Cd₂S₂, Cd₂S₂ at 2.1 Å", "on_the_relaxed_bare_face": "each element's outermost atom lies at a depth of 0.0 Å for S and 0.6 Å for Cd", "hse06_gap_eV": 2.19, "r2scan_rvv10_gap_without_spin_orbit_coupling_eV": 1.59, "spin_orbit_coupling_included": true, "bare_ionisation_energy_eV": 6.67, "bare_electron_affinity_eV": 4.48}, "film": {"formula": "PrNbO4", "space_group": "C2/c", "lattice_lengths_A": [7.299, 11.378, 5.19], "face": "(110)", "cells_in_the_ending": 1, "outer_planes_before_relaxing": "PrO, O at 0.5 Å, O at 0.8 Å, NbO at 1.4 Å", "on_the_relaxed_bare_face": "each element's outermost atom lies at a depth of 0.0 Å for O, 0.4 Å for Pr and 1.3 Å for Nb", "note": "The lattice lengths are the unstrained crystal's, and the bare levels the strained film's.", "hse06_gap_eV": 5.24, "r2scan_rvv10_gap_without_spin_orbit_coupling_eV": 4.17, "spin_orbit_coupling_included": true, "bare_ionisation_energy_eV": 5.9, "bare_electron_affinity_eV": 0.66}, "fit": "3 cells of PrNbO₄(110) on 2 of CdS(11-20), with [1-12] along [0001], in 97.2 Å² and 216 atoms; the film is strained by +2.0% and −3.1% in the plane and +0.6% along its normal", "values": {"valence_offset_eV": -0.26, "conduction_offset_eV": 2.78, "work_of_separation_J_per_m2": 0.74, "shortest_distance_across_A": 2.19, "interface_dipole_eV": -1.04, "alignment": "straddling (type I), with the lower conduction edge in CdS and the higher valence edge in CdS"}, "standard_errors": {}, "definitions": {"valence_offset_eV": "The film's valence edge less the substrate's.", "conduction_offset_eV": "The film's conduction edge less the substrate's.", "work_of_separation_J_per_m2": "The energy to part the interface into two relaxed slabs, with the film still strained.", "shortest_distance_across_A": "The shortest distance between an atom of the substrate and one of the film.", "interface_dipole_eV": "How far joining raises the film's levels against the substrate's, from where a common vacuum level puts them."}, "search": ["the learned potential PET-MAD, with D3's dispersion, relaxed 32 placings, and has a work of separation of 0.73 J/m² for this one", "CdS ends, before relaxing and in one cell of its face, in Cd₂S₂, Cd₂S₂ at 2.1 Å", "PrNbO₄ ends, before relaxing and in one cell of its face, in PrO, O at 0.5 Å, O at 0.8 Å, NbO at 1.4 Å", "the potential has no spin, and was given La in place of Pr"], "other_endings": [], "bonding": "shortest distance across 2.19 Å (O–Cd, the film's atom first); contacts within 1.17 times their covalent radii and 0.7 Å of both atoms' shortest: O–Cd 2.1 per nm² at 2.19–2.21 Å, Pr–S 4.1 per nm² at 2.93–3.41 Å, Pr–Cd 1.0 per nm² at 3.72 Å", "structure": {"cell_A": [[6.761, 0.0, 0.0], [0.0, 14.373, 0.0], [0.0, 0.0, 51.2]], "symbols": "Cd Cd S S Cd Cd S S Cd Cd S S Cd Cd S S Cd Cd S S Cd Cd S S Cd Cd S S Cd Cd S S Cd Cd S S Cd Cd S S Cd Cd S S Cd Cd S S Cd Cd S S Cd Cd S S Cd Cd S S Cd Cd S S Cd Cd S S Cd Cd S S Pr O O O Nb O O Nb O O O Pr Pr O O O Nb O O Nb O O O Pr Pr O O O Nb O O Nb O O O Pr Pr O O O Nb O O Nb O O O Pr Pr O O O Nb O O Nb O O O Pr Pr O O O Nb O O Nb O O O Pr Pr O O O Nb O O Nb O O O Pr Pr O O O Nb O O Nb O O O Pr Pr O O O Nb O O Nb O O O Pr Pr O O O Nb O O Nb O O O Pr Pr O O O Nb O O Nb O O O Pr Pr O O O Nb O O Nb O O O Pr", "substrate_atoms": 72, "positions_from_the_learned_potential_A": [[6.43, 4.38, 7.27], [3.05, 2.8, 7.27], [4.12, 4.92, 6.66], [0.74, 2.27, 6.65], [6.75, 1.17, 8.77], [3.37, 6.02, 8.78], [4.19, 1.24, 8.88], [0.81, 5.95, 8.87], [6.74, 4.77, 10.97], [3.36, 2.42, 10.97], [4.19, 4.81, 10.9], [0.81, 2.37, 10.9], [0.0, 1.2, 12.99], [3.38, 5.99, 12.99], [4.22, 1.2, 12.99], [0.84, 5.99, 12.99], [0.0, 4.79, 15.07], [3.38, 2.4, 15.07], [4.22, 4.79, 15.07], [0.84, 2.4, 15.07], [0.0, 1.2, 17.14], [3.38, 5.99, 17.14], [4.22, 1.2, 17.14], [0.84, 5.99, 17.14], [6.72, 4.69, 19.07], [3.34, 2.36, 19.2], [4.19, 4.76, 19.23], [0.78, 2.32, 19.27], [6.6, 1.1, 21.31], [3.36, 5.9, 21.34], [4.05, 1.32, 21.43], [0.84, 6.03, 21.09], [6.32, 4.58, 22.55], [2.95, 2.69, 23.31], [4.09, 4.92, 23.53], [0.48, 2.43, 23.35], [6.43, 11.57, 7.27], [3.05, 9.99, 7.27], [4.12, 12.1, 6.66], [0.74, 9.46, 6.65], [6.75, 8.35, 8.77], [3.37, 13.21, 8.78], [4.19, 8.43, 8.88], [0.81, 13.13, 8.87], [6.74, 11.95, 10.97], [3.36, 9.6, 10.97], [4.19, 12.0, 10.9], [0.81, 9.56, 10.9], [0.0, 8.38, 12.99], [3.38, 13.18, 12.99], [4.22, 8.38, 12.99], [0.84, 13.18, 12.99], [0.0, 11.98, 15.07], [3.38, 9.58, 15.07], [4.22, 11.98, 15.07], [0.84, 9.58, 15.07], [0.0, 8.38, 17.14], [3.38, 13.18, 17.14], [4.22, 8.38, 17.14], [0.84, 13.18, 17.14], [0.01, 12.04, 19.24], [3.4, 9.62, 19.15], [4.22, 12.02, 19.24], [0.86, 9.65, 19.18], [0.02, 8.42, 21.2], [3.33, 13.3, 21.22], [4.25, 8.3, 21.18], [0.8, 13.14, 21.42], [0.07, 11.8, 23.46], [3.3, 9.86, 22.8], [4.32, 12.04, 23.21], [0.93, 9.41, 23.32], [4.5, 1.94, 44.24], [0.05, 2.65, 44.55], [2.93, 3.63, 43.94], [2.37, 1.08, 43.57], [1.25, 3.13, 43.25], [5.13, 0.12, 42.93], [2.77, 12.62, 42.32], [2.03, 14.35, 42.07], [0.94, 2.1, 41.63], [2.7, 4.25, 41.16], [3.16, 0.71, 40.81], [5.59, 1.19, 40.73], [2.27, 2.52, 39.4], [2.41, 12.59, 39.36], [5.17, 13.91, 38.94], [0.12, 1.68, 38.6], [3.54, 13.34, 38.11], [2.82, 0.65, 37.84], [2.77, 3.69, 37.31], [2.05, 5.37, 37.04], [3.22, 12.25, 36.55], [4.93, 0.02, 36.21], [0.93, 1.34, 35.79], [3.32, 1.82, 35.74], [4.53, 12.73, 34.44], [2.41, 3.64, 34.4], [2.92, 0.16, 33.97], [4.63, 2.3, 33.63], [1.29, 13.97, 33.15], [0.57, 1.27, 32.88], [5.02, 13.9, 32.34], [4.31, 1.2, 32.07], [3.23, 3.3, 31.58], [2.68, 0.64, 31.24], [5.43, 1.98, 30.83], [1.08, 2.45, 30.73], [2.26, 13.36, 29.45], [4.67, 13.81, 29.35], [0.57, 0.65, 29.14], [2.43, 2.79, 28.56], [1.32, 5.02, 28.07], [5.01, 1.92, 27.84], [2.71, 0.08, 27.29], [2.12, 1.85, 26.93], [1.06, 3.85, 26.58], [0.41, 1.3, 26.46], [3.3, 2.19, 25.5], [3.36, 12.67, 25.91], [6.75, 6.73, 44.24], [2.3, 7.44, 44.55], [5.18, 8.42, 43.94], [4.63, 5.87, 43.57], [3.5, 7.92, 43.25], [0.62, 4.91, 42.93], [5.02, 3.04, 42.32], [4.29, 4.77, 42.07], [3.19, 6.89, 41.63], [4.96, 9.04, 41.16], [5.41, 5.5, 40.81], [1.08, 5.98, 40.73], [4.52, 7.31, 39.4], [4.66, 3.01, 39.36], [0.66, 4.33, 38.94], [2.37, 6.47, 38.6], [5.79, 3.76, 38.11], [5.08, 5.44, 37.84], [5.02, 8.48, 37.31], [4.31, 10.16, 37.04], [5.48, 2.67, 36.55], [0.43, 4.81, 36.21], [3.19, 6.13, 35.79], [5.58, 6.62, 35.74], [0.02, 3.14, 34.44], [4.66, 8.43, 34.4], [5.18, 4.96, 33.97], [0.12, 7.1, 33.63], [3.54, 4.39, 33.15], [2.83, 6.06, 32.88], [0.52, 4.32, 32.34], [6.57, 6.0, 32.07], [5.48, 8.09, 31.58], [4.94, 5.43, 31.24], [0.92, 6.77, 30.83], [3.32, 7.23, 30.72], [4.54, 3.78, 29.43], [0.18, 4.22, 29.31], [2.86, 5.45, 29.09], [4.65, 7.61, 28.56], [3.54, 9.8, 28.07], [0.5, 6.69, 27.88], [4.98, 4.85, 27.22], [4.37, 6.63, 26.92], [3.25, 8.69, 26.57], [2.63, 6.12, 26.39], [5.54, 7.17, 25.63], [5.66, 3.05, 25.86], [2.25, 11.52, 44.24], [4.56, 12.23, 44.55], [0.67, 13.21, 43.94], [0.12, 10.67, 43.57], [5.75, 12.71, 43.25], [2.88, 9.7, 42.93], [0.51, 7.83, 42.32], [6.54, 9.56, 42.07], [5.45, 11.69, 41.63], [0.45, 13.83, 41.16], [0.91, 10.29, 40.81], [3.33, 10.77, 40.73], [0.01, 12.1, 39.4], [0.15, 7.8, 39.36], [2.92, 9.12, 38.94], [4.62, 11.26, 38.6], [1.29, 8.55, 38.11], [0.57, 10.23, 37.84], [0.51, 13.28, 37.31], [6.56, 0.58, 37.04], [0.97, 7.46, 36.55], [2.68, 9.6, 36.21], [5.44, 10.92, 35.79], [1.07, 11.41, 35.74], [2.27, 7.94, 34.44], [0.16, 13.22, 34.4], [0.67, 9.75, 33.97], [2.37, 11.89, 33.63], [5.8, 9.18, 33.15], [5.08, 10.86, 32.88], [2.77, 9.11, 32.34], [2.06, 10.79, 32.07], [0.97, 12.88, 31.58], [0.43, 10.23, 31.24], [3.18, 11.55, 30.82], [5.58, 12.03, 30.73], [0.0, 8.57, 29.42], [2.41, 9.02, 29.33], [5.11, 10.28, 29.03], [0.15, 12.39, 28.56], [5.8, 0.24, 28.1], [2.73, 11.48, 27.83], [0.48, 9.67, 27.21], [6.59, 11.43, 26.95], [5.49, 13.47, 26.62], [4.9, 10.91, 26.36], [0.91, 12.01, 25.51], [1.09, 7.81, 25.85]], "relaxed_positions_A": [[6.43, 4.38, 7.27], [3.05, 2.8, 7.27], [4.12, 4.92, 6.66], [0.74, 2.27, 6.65], [6.75, 1.17, 8.77], [3.37, 6.02, 8.78], [4.19, 1.24, 8.88], [0.81, 5.95, 8.87], [6.74, 4.77, 10.97], [3.36, 2.42, 10.97], [4.19, 4.81, 10.9], [0.81, 2.37, 10.9], [0.0, 1.2, 12.99], [3.38, 5.99, 12.99], [4.22, 1.2, 12.99], [0.84, 5.99, 12.99], [0.0, 4.79, 15.07], [3.38, 2.4, 15.07], [4.22, 4.79, 15.07], [0.84, 2.4, 15.07], [0.0, 1.2, 17.14], [3.38, 5.99, 17.14], [4.22, 1.2, 17.14], [0.84, 5.99, 17.14], [6.74, 4.7, 19.1], [3.34, 2.35, 19.24], [4.2, 4.75, 19.21], [0.79, 2.31, 19.27], [6.6, 1.1, 21.33], [3.41, 5.92, 21.34], [4.05, 1.29, 21.44], [0.88, 6.03, 21.09], [6.37, 4.6, 22.6], [2.96, 2.69, 23.37], [4.13, 4.92, 23.52], [0.49, 2.43, 23.35], [6.43, 11.57, 7.27], [3.05, 9.99, 7.27], [4.12, 12.1, 6.66], [0.74, 9.46, 6.65], [6.75, 8.35, 8.77], [3.37, 13.21, 8.78], [4.19, 8.43, 8.88], [0.81, 13.13, 8.87], [6.74, 11.95, 10.97], [3.36, 9.6, 10.97], [4.19, 12.0, 10.9], [0.81, 9.56, 10.9], [0.0, 8.38, 12.99], [3.38, 13.18, 12.99], [4.22, 8.38, 12.99], [0.84, 13.18, 12.99], [0.0, 11.98, 15.07], [3.38, 9.58, 15.07], [4.22, 11.98, 15.07], [0.84, 9.58, 15.07], [0.0, 8.38, 17.14], [3.38, 13.18, 17.14], [4.22, 8.38, 17.14], [0.84, 13.18, 17.14], [0.01, 12.03, 19.27], [3.41, 9.61, 19.2], [4.22, 12.01, 19.23], [0.87, 9.64, 19.17], [0.05, 8.43, 21.22], [3.33, 13.26, 21.26], [4.28, 8.33, 21.23], [0.8, 13.12, 21.43], [0.08, 11.8, 23.53], [3.37, 9.77, 23.04], [4.32, 12.03, 23.24], [0.95, 9.39, 23.35], [4.49, 1.94, 44.16], [0.04, 2.65, 44.47], [2.92, 3.63, 43.87], [2.36, 1.08, 43.5], [1.24, 3.12, 43.18], [5.12, 0.11, 42.86], [2.76, 12.62, 42.24], [2.02, 14.34, 42.0], [0.93, 2.1, 41.56], [2.69, 4.25, 41.08], [3.15, 0.7, 40.73], [5.58, 1.18, 40.65], [2.26, 2.51, 39.33], [2.4, 12.59, 39.28], [5.16, 13.91, 38.86], [0.11, 1.67, 38.52], [3.53, 13.34, 38.03], [2.81, 0.64, 37.76], [2.76, 3.69, 37.23], [2.04, 5.36, 36.96], [3.21, 12.25, 36.47], [4.92, 0.01, 36.13], [0.92, 1.33, 35.71], [3.31, 1.82, 35.67], [4.52, 12.72, 34.36], [2.4, 3.63, 34.32], [2.91, 0.16, 33.9], [4.62, 2.3, 33.56], [1.28, 13.97, 33.07], [0.56, 1.27, 32.8], [5.01, 13.9, 32.26], [4.3, 1.2, 32.0], [3.22, 3.29, 31.51], [2.67, 0.64, 31.17], [5.43, 1.97, 30.75], [1.07, 2.44, 30.69], [2.27, 13.35, 29.43], [4.65, 13.79, 29.31], [0.59, 0.66, 29.09], [2.43, 2.79, 28.55], [1.31, 5.02, 28.05], [5.0, 1.92, 27.82], [2.74, 0.08, 27.27], [2.15, 1.84, 26.93], [1.09, 3.88, 26.54], [0.44, 1.31, 26.43], [3.34, 2.2, 25.49], [3.4, 12.65, 25.95], [6.74, 6.73, 44.16], [2.29, 7.44, 44.47], [5.17, 8.42, 43.87], [4.62, 5.87, 43.5], [3.49, 7.91, 43.18], [0.61, 4.91, 42.86], [5.01, 3.03, 42.24], [4.28, 4.76, 42.0], [3.18, 6.89, 41.56], [4.95, 9.04, 41.08], [5.4, 5.5, 40.73], [1.07, 5.97, 40.65], [4.51, 7.3, 39.33], [4.65, 3.0, 39.28], [0.65, 4.32, 38.86], [2.36, 6.46, 38.52], [5.78, 3.76, 38.03], [5.07, 5.43, 37.76], [5.01, 8.48, 37.23], [4.3, 10.15, 36.96], [5.47, 2.66, 36.47], [0.42, 4.8, 36.13], [3.18, 6.12, 35.71], [5.57, 6.61, 35.67], [0.01, 3.14, 34.36], [4.65, 8.42, 34.32], [5.16, 4.95, 33.9], [0.11, 7.09, 33.56], [3.53, 4.38, 33.07], [2.82, 6.06, 32.8], [0.51, 4.32, 32.26], [6.56, 5.99, 32.0], [5.47, 8.08, 31.51], [4.93, 5.43, 31.17], [0.92, 6.75, 30.75], [3.32, 7.22, 30.68], [4.53, 3.78, 29.4], [0.17, 4.19, 29.27], [2.86, 5.47, 29.03], [4.64, 7.64, 28.51], [3.54, 9.78, 28.06], [0.48, 6.69, 27.85], [4.99, 4.86, 27.19], [4.39, 6.64, 26.88], [3.27, 8.75, 26.5], [2.64, 6.16, 26.32], [5.54, 7.18, 25.58], [5.68, 3.04, 25.9], [2.24, 11.52, 44.16], [4.55, 12.23, 44.47], [0.66, 13.21, 43.87], [0.11, 10.66, 43.5], [5.74, 12.7, 43.18], [2.87, 9.7, 42.86], [0.5, 7.82, 42.24], [6.53, 9.55, 42.0], [5.44, 11.68, 41.56], [0.44, 13.83, 41.08], [0.9, 10.29, 40.73], [3.32, 10.76, 40.65], [0.0, 12.1, 39.33], [0.14, 7.79, 39.28], [2.91, 9.11, 38.86], [4.61, 11.26, 38.52], [1.28, 8.55, 38.03], [0.56, 10.22, 37.76], [0.5, 13.27, 37.23], [6.55, 0.57, 36.96], [0.96, 7.45, 36.47], [2.67, 9.59, 36.13], [5.43, 10.91, 35.71], [1.06, 11.4, 35.67], [2.26, 7.93, 34.36], [0.15, 13.21, 34.32], [0.66, 9.74, 33.9], [2.36, 11.88, 33.56], [5.79, 9.18, 33.07], [5.07, 10.85, 32.8], [2.76, 9.11, 32.26], [2.05, 10.78, 32.0], [0.96, 12.87, 31.51], [0.42, 10.22, 31.17], [3.18, 11.53, 30.74], [5.57, 12.01, 30.69], [-0.01, 8.56, 29.4], [2.39, 8.99, 29.29], [5.12, 10.28, 28.99], [0.16, 12.4, 28.56], [5.8, 0.24, 28.1], [2.74, 11.48, 27.81], [0.51, 9.68, 27.21], [6.63, 11.44, 26.95], [5.54, 13.49, 26.59], [4.96, 10.93, 26.31], [0.99, 12.01, 25.51], [1.09, 7.84, 25.9]], "largest_force_eV_per_A": 0.067}, "run_times": ["structure search with the learned potential PET-MAD and D3 (216 atoms): 470 s on 16 vCPUs (Intel Xeon).", "r²SCAN+rVV10 potentials and edges of a bulk crystal in our DFT code, 2 runs (4 to 12 atoms): 5 to 7 s each on 16 vCPUs (AMD EPYC, Intel Xeon).", "HSE06 band edges of a bulk crystal in our DFT code (4 atoms): 23 s on 16 vCPUs (Intel Xeon).", "HSE06 band edges of a bulk crystal in our DFT code (12 atoms): 40 s on 16 vCPUs (AMD EPYC).", "r²SCAN+rVV10 relaxation of a slab in our DFT code, 3 runs (72 to 216 atoms): 118 to 3,028 s each on 16 vCPUs (Intel Xeon).", "r²SCAN+rVV10 single point of a slab in our DFT code, 3 runs (72 to 216 atoms): 81 to 592 s each on 16 vCPUs (Intel Xeon)."]}